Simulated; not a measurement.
{"formula": "LuCmTe3", "space_group": "Cmcm", "property": "orbital make-up of the electronic states", "method": {"name": "r²SCAN+rVV10, with Löwdin's projections of the states", "program": "our DFT code", "known_error": "In our tests on 61 crystals, our DFT code and VASP agreed within 0.05 eV on a centre and 1 point on a share nine times in ten, but another choice of orbitals often changes a share by 10 to 60% of itself, and typically moves a centre by 0.1 eV, or by 0.3 for an early metal's d and 0.7 for a metal's p."}, "notes": ["Our DFT code projects the states on free atoms' orbitals, made orthogonal by Löwdin's method, and our own script averages over energy, so counts and shares are approximate.", "A shell's centre is the mean energy of the middle 80% of its filled states, over all its element's atoms, and its marks are the means around their 10% and 90% points. Its count includes its share of the bonds, so a formally empty shell has one too.", "Energies are from the valence-band top, and states are counted down to −12 eV, or −17 for Lu 5d, Cm 6d, Te 5s and Te 5p. A shell may have gaps between its marks, so its centre is a mean and needn't be a level. Weight in a distant band can pull a mark far out, and the centre too.", "In reality the 5f states of Cm are much changed by spin–orbit coupling and by correlation, which are left out, so their figures are only a rough guide.", "The shares of the highest filled and the lowest empty state are means over any states that are degenerate with them. Those within 0.3 eV can differ, since a flatter band nearby can outweigh that state.", "The rest of the states lies in shells that aren't named, such as most elements' outer s, or in no orbital, as between the atoms. Most metals' empty p shells aren't projected on, so their neighbours' counts and shares take in part of that weight.", "The d shells of Lu and Cm are wide enough to take in part of the neighbours' states, so their weight in the filled states can be too high.", "r²SCAN puts Lu's filled 4f levels too high, so their centre is too shallow.", "These states are calculated without spin–orbit coupling, which would split Lu 4f and Te 5p, and could mix or swap the make-up of the band edges.", "The remaining notes are on the crystal's structure and ground state.", "Nearly all the compounds of Cm from which the hull is built are copies of like elements' compounds, so a missing competing phase is likelier than usual.", "The ground state's band edges weren't searched for again with spin–orbit coupling, so its gap with that may be too wide. The ground state's two gaps alone don't show whether spin–orbit coupling has inverted the bands.", "With spin–orbit coupling a gap in r²SCAN+rVV10 is usually too narrow, unless the bands are inverted, so it needn't be nearer the real one than the gap without.", "r²SCAN+rVV10 can choose the wrong magnetic order, or give one to a crystal that really has none."], "caution": "The crystal's structure or ground state is in some doubt; see the notes after the results.", "values": {"filled_shells": {"Lu 5d": {"electrons_per_atom": 2.0, "centre_eV": null, "lower_mark_eV": null, "upper_mark_eV": -1.4}, "Lu 4f": {"electrons_per_atom": 14.0, "centre_eV": -5.51, "lower_mark_eV": -5.5, "upper_mark_eV": -5.5}, "Cm 6d": {"electrons_per_atom": 2.0, "centre_eV": null, "lower_mark_eV": null, "upper_mark_eV": -1.4}, "Cm 5f": {"electrons_per_atom": 7.1, "centre_eV": -4.02, "lower_mark_eV": -4.2, "upper_mark_eV": -3.6}, "Te 5s": {"electrons_per_atom": 1.7, "centre_eV": -11.1, "lower_mark_eV": -11.7, "upper_mark_eV": -10.1}, "Te 5p": {"electrons_per_atom": 4.5, "centre_eV": -2.67, "lower_mark_eV": -4.4, "upper_mark_eV": -1.1}}, "shares_within_0.3_eV_of_the_valence_band_top_percent": {"Te 5p": 88, "Lu 5d": 4, "Cm 5f": 3, "Cm 6d": 2, "Te 5s": 1, "the rest": 2}, "shares_within_0.3_eV_of_the_conduction_band_bottom_percent": {"Lu 5d": 42, "Cm 6d": 34, "Te 5p": 9, "Cm 5f": 9, "Te 5s": 1, "the rest": 5}, "shares_of_the_highest_filled_state_percent": {"Te 5p": 91, "Cm 6d": 3, "Cm 5f": 2, "Te 5s": 1, "the rest": 2}, "shares_of_the_lowest_empty_state_percent": {"Lu 5d": 47, "Cm 6d": 34, "Te 5p": 8, "Cm 5f": 5, "Te 5s": 1, "the rest": 5}}, "structure": {"cell": {"a": 4.231, "b": 13.953, "c": 10.622}, "sites": [["Lu", "4a", 0, 0, 0], ["Cm", "4c", 0, 0.2486, 0.25], ["Te", "4c", 0, 0.9112, 0.25], ["Te", "8f", 0, 0.3544, 0.5626]], "relaxed_in": "r²SCAN+rVV10", "starting_structure": "a guess, made by putting other elements into another crystal's structure, with its cell estimated from like compounds, by learned potentials and a fit to DFT's volumes"}, "ground_state": {"method": "r²SCAN+rVV10", "program": "our DFT code", "energy_above_hull_meV_per_atom": 14, "magnetic_order": "antiferromagnetic", "kind_of_order_is_decided_in_this_method": false}, "notes_on_the_results": {"notes": ["Part of Lu 5d lies far down, among the s bands, which pull its lower mark down to −10.9 eV, and can pull its centre too, which comes out at −3.68 eV, so neither is given as a value.", "Part of Cm 6d lies far down, among the s bands, which pull its lower mark down to −10.8 eV, and can pull its centre too, which comes out at −3.59 eV, so neither is given as a value.", "The remaining notes are on the crystal's structure and ground state.", "The magnetic order is undecided, since the lowest states are too close to rank with confidence.", "The gap depends on the order: in r²SCAN+rVV10 and on the same k-points, another state, with a net moment of 7.0 μB per formula unit, has a gap that is 0.07 eV narrower.", "In r²SCAN+rVV10, a gap as narrow as this crystal's is often half the real one, or less."]}, "run_times": {"this_property": ["Our DFT code, r²SCAN+rVV10 single point with density of states (20 atoms, 63 k-points, 312-point k-mesh for the density of states, spin-polarised): 4.3 min on 16 vCPUs (Intel Xeon)."]}}